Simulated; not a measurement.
{"series": "Pairs of a vacancy of In with a defect on a site of Zn in crystalline InGaZnO4 with Ga and Zn ordered, at the charge -2", "what_changes": "the partner", "about": "These values are gathered from the members' own records, and the series may have further members that aren't given here. A pair of members is compared in the methods that have both. The methods disagree on it if two put it in opposite orders, each by more than any stated margin, and it's otherwise too close to tell if one is within that margin. Signs are counted likewise. A percentage is null where the mean size is within the margin. Agreement between methods doesn't show that they're right.", "quantities": [{"quantity": "the relaxation volume with the Fermi level tied to the valence band's edge, in Å³", "methods_and_checks": ["Plane-wave PAW DFT, from supercells' stresses, with each method on its own lattice. Against measurements, and as a share of their mean size, HSE06 missed the volumes of 12 dopants in Si, Ge, GaAs and diamond by 20% on average, the pressure shifts of 16 levels in Si, Ge, GaAs and InP by 19%, and the traceless dipoles of 6 defects in Si and diamond by 26%, with every clear sign right. Most of those levels' shifts are largely the band's own. No other host was checked, and so no oxide or nitride."], "members": [{"member": "Al on a site of Zn", "HSE06": -4.4, "DD-r²SCAN": -4.1, "r²SCAN": -5.5, "HSEsol": -4.2}, {"member": "Ga on a site of Zn", "HSE06": -1.2, "DD-r²SCAN": -1.1, "r²SCAN": -2.4, "HSEsol": -1.1}], "agreement": {"margin": 0.7, "all methods": {"on_each_member's_sign": {"agree": 2, "disagree": 0}, "on_each_pair's_order": {"agree": 1, "disagree": 0}}, "DD-r²SCAN against HSE06": {"on_each_member's_sign": {"agree": 2, "disagree": 0}, "on_each_pair's_order": {"agree": 1, "disagree": 0}, "mean_difference": 0.2, "mean_absolute_difference_as_percent_of_the_mean_size": 7.1, "mean_absolute_difference_in_changes_between_members_as_percent_of_their_mean_size": 6.3}, "r²SCAN against HSE06": {"on_each_member's_sign": {"agree": 2, "disagree": 0}, "on_each_pair's_order": {"agree": 1, "disagree": 0}, "mean_difference": -1.15, "mean_absolute_difference_as_percent_of_the_mean_size": 41.1, "mean_absolute_difference_in_changes_between_members_as_percent_of_their_mean_size": 3.1}, "HSEsol against HSE06": {"on_each_member's_sign": {"agree": 2, "disagree": 0}, "on_each_pair's_order": {"agree": 1, "disagree": 0}, "mean_difference": 0.15, "mean_absolute_difference_as_percent_of_the_mean_size": 5.4, "mean_absolute_difference_in_changes_between_members_as_percent_of_their_mean_size": 3.1}}}]}